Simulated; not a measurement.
{"formula": "Ti2Mo5", "space_group": "R-3m", "property": "orbital make-up of the electronic states", "method": {"name": "r²SCAN, with Löwdin's projections of the states", "program": "our DFT code", "known_error": "In our tests on 61 crystals, our DFT code and VASP agreed within 0.05 eV on a centre and 1 point on a share nine times in ten, but another choice of orbitals often changes a share by 10 to 60% of itself, and typically moves a centre by 0.1 eV, or by 0.3 for an early metal's d and 0.7 for a metal's p."}, "notes": ["Our DFT code projects the states on free atoms' orbitals, made orthogonal by Löwdin's method, and our own script averages over energy, so counts and shares are approximate.", "A shell's centre is the mean energy of the middle 80% of its filled states, over all its element's atoms, and its marks are the means around their 10% and 90% points. Its count includes its share of the bonds, so a formally empty shell has one too.", "Energies are from the Fermi level, and states are counted down to −17 eV. A shell may have gaps between its marks, so its centre is a mean and needn't be a level. Weight in a distant band can pull a mark far out, and the centre too.", "Densities of states are of both spins, and are converged to about 5%, except beside narrow peaks and in dips. Those at the Fermi level are averaged over about 0.1 eV, so beside a steep edge they take in its tail.", "The rest of the states lies in shells that aren't named, such as most elements' outer s, or in no orbital, as between the atoms. Most metals' empty p shells aren't projected on, so their neighbours' counts and shares take in part of that weight."], "structure": {"cell": {"a": 4.44, "c": 19.21}, "sites": [["Ti", "6c", 0, 0, 0.4258], ["Mo", "3a", 0, 0, 0], ["Mo", "6c", 0, 0, 0.1464], ["Mo", "6c", 0, 0, 0.2847]], "relaxed_in": "r²SCAN", "starting_structure": "a guess, made by putting other elements into another crystal's structure, and relaxing or resizing it with learned potentials"}, "values": {"filled_shells": {"Ti 3d": {"electrons_per_atom": 2.8, "centre_eV": -1.59, "lower_mark_eV": -3.6, "upper_mark_eV": -0.3}, "Mo 4d": {"electrons_per_atom": 5.3, "centre_eV": -2.22, "lower_mark_eV": -3.9, "upper_mark_eV": -0.6}}, "states_at_the_fermi_level_per_eV_per_atom": 0.74, "mean_states_per_eV_per_atom_in_ranges_from_the_fermi_level": {"−1.5 to 0 eV": 1.22, "−0.3 to 0 eV": 0.93, "0 to 0.3 eV": 0.62, "0 to 1.5 eV": 0.59}, "shares_at_the_fermi_level_percent": {"Mo 4d": 50, "Ti 3d": 34, "the rest": 16}, "states_at_the_fermi_level_per_eV_per_atom_of_its_element": {"Ti 3d": 0.87, "Mo 4d": 0.51}}, "ground_state": {"method": "r²SCAN", "program": "our DFT code", "energy_above_hull_meV_per_atom": 17, "magnetic_order": "none"}, "notes_on_the_results": {"notes": ["Within 1.5 eV of the Fermi level the density of states, per eV and atom and averaged over about 0.1 eV, is highest (1.64) at −0.75 eV. It stays above half of that from −2.58 to −0.08 eV, which reaches beyond those 1.5 eV. Within 1.5 eV of the Fermi level it is lowest (0.43) at +0.90 eV."]}, "run_times": {"this_property": ["Our DFT code, r²SCAN single point with density of states (7 atoms, 10×10×10 k-mesh, 17×17×17 k-mesh for the density of states): 19 s on 16 vCPUs (AMD EPYC)."]}}